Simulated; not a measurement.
{"formula": "P2Se3", "space_group": "P2_1/c", "property": "dielectric response", "method": {"name": "r²SCAN perturbation theory for the field, and r²SCAN+rVV10 finite displacements for the vibrations, at 0 K", "program": "dft", "known_error": "In our tests against measurements, in r²SCAN, electronic permittivities of main-group and closed-shell compounds were typically 4% too high (65 crystals), and static ones under 20 were 4% off (85, mostly measured at room temperature)."}, "notes": ["The indices and the reflectance, at normal incidence, hold well below the gap and above the vibrations, and the polarisability is by Clausius and Mossotti's relation. A single permittivity is a mean over directions, and the single index and the reflectance follow from the mean electronic permittivity. The principal indices are listed lowest first, and the birefringence is their spread.", "Tensors have x along a and y in the plane of a and b, and a Born tensor is that of the atom at its site's listed position, with a row for each direction of the field. An element's sites are numbered in the structure's order.", "The listed frequencies are harmonic, at Γ and transverse, with each degenerate set given once. Stability away from Γ wasn't calculated.", "The remaining notes are on the crystal's structure and ground state.", "The gap in r²SCAN+rVV10 is typically 20 to 30% too narrow, by our tests."], "caution": "Some of these results are doubtful; see the notes after them.", "structure": {"cell": {"a": 4.422, "b": 9.961, "c": 12.255, "beta": 110.57}, "sites": [["P", "4e", 0.0948, 0.1793, 0.4884], ["P", "4e", 0.3672, 0.2015, 0.7689], ["Se", "4e", 0.1653, 0.6272, 0.5941], ["Se", "4e", 0.2782, 0.0997, 0.3477], ["Se", "4e", 0.5197, 0.2065, 0.1239]], "relaxed_in": "r²SCAN+rVV10", "starting_structure": "a guess, made by putting other elements into another crystal's structure, and relaxing or resizing it with learned potentials"}, "values": {"static_permittivity": 8.8, "electronic_permittivity": 7.63, "ionic_permittivity": 1.17, "refractive_index": 2.76, "principal_refractive_indices": [2.402, 2.746, 3.098], "birefringence": 0.695, "reflectance_below_the_gap": 0.22, "electronic_polarisability_Å3_per_formula_unit": 20.8, "static_permittivity_tensor": [[9.04, 0, -0.15], [0, 5.94, 0], [-0.15, 0, 11.4]], "electronic_permittivity_tensor": [[7.54, 0, -0.04], [0, 5.77, 0], [-0.04, 0, 9.59]], "born_charges_e": [{"site": "P1", "mean": 1.33, "tensor": [[1.39, -0.69, -0.23], [-0.15, 0.59, 0.18], [0.34, 0.58, 2.0]]}, {"site": "P2", "mean": 1.32, "tensor": [[1.38, -0.7, 0.17], [-0.16, 0.47, 0.02], [-0.3, -0.41, 2.09]]}, {"site": "Se1", "mean": -0.9, "tensor": [[-1.23, 0.2, -0.32], [-0.06, -0.11, 0.19], [-0.1, 0.19, -1.37]]}, {"site": "Se2", "mean": -0.96, "tensor": [[-1.14, -0.19, 0.51], [0.19, -0.39, 0.06], [0.2, 0.12, -1.34]]}, {"site": "Se3", "mean": -0.78, "tensor": [[-0.4, -0.14, -0.13], [0.14, -0.56, 0.07], [-0.14, 0.09, -1.38]]}], "infrared_active_frequencies_cm-1": [42, 54, 58, 89, 94, 98, 99, 120, 121, 127, 130, 152, 165, 174, 178, 274, 297, 306, 315, 320, 337, 339, 345, 355, 375, 388, 395], "permittivity_that_each_adds": [0.03, 0.0, 0.03, 0.0, 0.0, 0.19, 0.0, 0.02, 0.02, 0.09, 0.0, 0.0, 0.0, 0.01, 0.0, 0.0, 0.28, 0.26, 0.17, 0.0, 0.0, 0.03, 0.0, 0.0, 0.0, 0.01, 0.02], "other_optical_frequencies_cm-1": [17, 32, 55, 56, 58, 61, 87, 96, 96, 98, 115, 122, 128, 131, 151, 174, 174, 184, 277, 299, 305, 316, 319, 339, 340, 347, 358, 371, 391, 398], "highest_polar_longitudinal_frequency_cm-1": 397}, "ground_state": {"method": "r²SCAN+rVV10", "program": "dft", "energy_above_hull_meV_per_atom": 0, "magnetic_order": "none"}, "notes_on_the_results": {"notes": ["Light that passes straight through the layers has indices of 2.746 and 3.098, which differ by 0.352.", "For a field straight across the layers the static permittivity is 5.94. Of the 1.17 that the ions add to the mean permittivity, 0.28 comes from the vibration at 297 cm⁻¹ (kinetic energy 82% P and 18% Se), 0.26 from that at 306 cm⁻¹ (73% P and 27% Se) and 0.19 from that at 98 cm⁻¹ (88% Se and 12% P). The polar vibrations' mean frequency, weighted by what each adds and taken over inverse squares, is 171 cm⁻¹. That leaves out those under 94 cm⁻¹, which together add only 0.06.", "The lowest optical vibration's kinetic energy is 80% Se and 20% P, and the highest one's 78% P and 22% Se.", "The lowest frequency is too near zero to tell whether the crystal would distort, since for such a vibration a real one under 20 cm⁻¹ can't be told from an imaginary one.", "The structure's symmetry forbids piezoelectricity.", "The remaining notes are on the crystal's structure and ground state.", "Only estimates put some other structures of this formula higher, so one may still be lower. They rest on stored DFT results in the DFT code's r²SCAN and the DFT code's r²SCAN+rVV10, shifted by a fit to the scale of the DFT code's r²SCAN+rVV10. Only the shift depends on structures that a learned potential relaxed."]}, "run_times": {"this_property": ["r²SCAN+rVV10 finite-difference Γ-point phonons with their ground state (20 atoms, 36 k-points): 6.2 min on 16 vCPUs (Intel Xeon).", "r²SCAN DFPT permittivity and Born charges with their ground state (20 atoms, 36 k-points, further k-points of its own for the field's response): 2.4 min on 16 vCPUs (Intel Xeon).", "Together these used 2.3 vCPU-hours."]}}